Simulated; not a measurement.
{"property": "segregation of a dopant, solute or vacancy to a planar fault", "host": "Nb", "host_structure": "bcc", "fault": "top of the slip by 1/2[1 -1 1] on (1 1 0)", "guest": "Bi on a site of Nb", "series": ["Guests on sites of Nb at the top of the slip by 1/2[1 -1 1] on (1 1 0) in bcc Nb"], "definition": "A segregation energy is that of the cell with the guest at a site, less that with it at the reference, 10.6 Å from the fault's middle. A negative one means that the fault binds the guest. The crystal has slipped by 0.50 of the vector, where its energy is highest, so a negative one lowers the barrier to slip.", "method": "r²SCAN, with plane waves and PAW, in a fixed periodic cell of 108 sites, in which the faults lie 21 Å apart and the guest 9.3 Å from its images. The learned potential PET-MAD, which knows no charge, relaxed 15 starts, with the guest or its neighbours pushed off each site. r²SCAN relaxed every atom, from each ideal site, keeping each start's symmetry, with each atomic plane's centre held sideways. The plane waves faded out smoothly about a cutoff of 330 eV, with Gaussian smearing of 0.2 eV, and energies are taken to zero width. It was relaxed on 4×3×1 k-points, and its energy is on 7×6×2 (generalised). The DFT code's search for lower electronic states ran on each final structure, on the coarser mesh, and included magnetic ones. PBEsol and RPBE repeated the main sites as single points on r²SCAN's structures, at 300 and 300 eV. The structures were scaled by 0.991 for PBEsol and 1.008 for RPBE, which brings the pure host to that functional's own volume. There is no spin–orbit coupling, and no vibration or temperature. Neighbours are listed out to 3.49 Å, or to 1.22 times the nearest one's distance if that is more.", "known_errors": "These segregation energies haven't been checked against measurements. Wider or longer cells, or denser k-meshes, moved the energies of ten substitutional solutes in nonmagnetic elemental metals by 0.005 eV (5%) on average, and at most by 0.02. Larger cells weren't tried in compounds. A search with three times the starts and no symmetry changed one of 13 cases drawn at random, none of them an interstitial, by over 0.01 eV. That was Ni in TiN, by 0.06, which can leave its site in several directions. A metal's expansion is an estimate, corrected by the finer mesh's stress and a guessed stiffness, and can differ by 0.05 Å from its relaxed structure's.", "segregation_energy_on_the_site_nearest_the_fault's_middle_eV": {"r2SCAN": -0.002, "PBEsol": -0.051, "RPBE": -0.049}, "agreement": "A method is within 0.01 of zero, so the sign is unsure. They span 0.049, or 144% of their mean size.", "sites": [{"height_ang": -1.25, "segregation_energy_eV": {"r2SCAN": -0.002, "PBEsol": -0.051, "RPBE": -0.049}, "r2SCAN": {"without_the_guest": {"neighbours_ang": "4 Nb at 2.861, 2 Nb at 2.868, 2 Nb at 2.882, 2 Nb at 3.304, 2 Nb at 3.310", "bader_charge_e": -0.02}, "neighbours_ang": "1 Nb at 2.917, 1 Nb at 2.925, 3 Nb at 2.956, 1 Nb at 2.961, 1 Nb at 2.970, 1 Nb at 2.985, 1 Nb at 3.243, 2 Nb at 3.263, 1 Nb at 3.266", "move_off_the_site_ang": 0.1, "bader_charge_e": -0.92, "segregation_on_the_coarser_mesh_eV": -0.001}}, {"height_ang": -3.6, "segregation_energy_eV": {"r2SCAN": 0.233, "PBEsol": 0.217, "RPBE": 0.21}, "r2SCAN": {"without_the_guest": {"neighbours_ang": "2 Nb at 2.846, 4 Nb at 2.861, 2 Nb at 2.868, 2 Nb at 3.291, 2 Nb at 3.304, 2 Nb at 3.310", "bader_charge_e": 0.02}, "neighbours_ang": "1 Nb at 2.950, 3 Nb at 2.956, 1 Nb at 2.961, 1 Nb at 2.966, 2 Nb at 2.985, 1 Nb at 3.271, 1 Nb at 3.285, 2 Nb at 3.294, 2 Nb at 3.333", "move_off_the_site_ang": 0.01, "bader_charge_e": -0.91, "segregation_on_the_coarser_mesh_eV": 0.234}}, {"height_ang": -5.91, "segregation_energy_eV": {"r2SCAN": 0.125}, "r2SCAN": {"without_the_guest": {"neighbours_ang": "2 Nb at 2.846, 6 Nb at 2.862, 2 Nb at 3.291, 4 Nb at 3.305", "bader_charge_e": 0.01}, "neighbours_ang": "4 Nb at 2.960, 3 Nb at 2.965, 1 Nb at 2.969, 3 Nb at 3.300, 1 Nb at 3.305, 2 Nb at 3.323", "move_off_the_site_ang": 0.03, "bader_charge_e": -0.92, "segregation_on_the_coarser_mesh_eV": 0.127}}, {"height_ang": -8.25, "segregation_energy_eV": {"r2SCAN": -0.012}, "r2SCAN": {"without_the_guest": {"neighbours_ang": "8 Nb at 2.862, 6 Nb at 3.305", "bader_charge_e": 0.0}, "neighbours_ang": "7 Nb at 2.971, 1 Nb at 2.977, 2 Nb at 3.296, 3 Nb at 3.315, 1 Nb at 3.318", "move_off_the_site_ang": 0.0, "bader_charge_e": -0.92, "segregation_on_the_coarser_mesh_eV": -0.001}}, {"height_ang": -10.59, "role": "the reference", "stands_at_eV": 0.0, "r2SCAN": {"without_the_guest": {"neighbours_ang": "8 Nb at 2.861, 6 Nb at 3.304", "bader_charge_e": 0.0}, "neighbours_ang": "8 Nb at 2.971, 2 Nb at 3.296, 4 Nb at 3.311", "move_off_the_site_ang": 0.0, "bader_charge_e": -0.92}}], "change_in_the_fault's_energy_for_each_percent_of_those_sites_mJ_per_m2": {"about": "It's an estimate for dilute guests spread at random, with no segregation. One part sums the energies on the 6 atomic planes of Nb nearest the fault, and is uncertain by about 1.5, from the reference alone. The other is from the fault's own stress, as each per cent changes the lattice by +0.114%, taken as alike along all axes.", "r2SCAN": 16.9, "its_parts": {"from_the_sites": 14.7, "from_the_lattice": 2.2}}, "relaxation_volume_at_the_reference_from_the_cell's_pressure_r2SCAN_ang3": 6.2, "clean_fault_r2SCAN": {"energy_mJ_per_m2": 670, "expansion_along_the_normal_ang": 0.15, "volume_for_each_site_ang3": 18.16}, "perfect_crystal_r2SCAN": {"space_group": "Im-3m (229)", "unstrained_cell_to_which_the_indices_refer": {"a_ang": 3.304, "b_ang": 3.304, "c_ang": 3.304, "alpha": 90.0, "beta": 90.0, "gamma": 90.0}, "bulk_modulus_at_fixed_shape_and_sites_GPa": 174}, "structures_r2SCAN": {"about": "The atoms are those nearest the guest, in Å from it, with z along the fault's normal.", "cell_ang": [[7.629, -5.395, 0.0], [1.907, 10.79, 0.0], [-1.431, 0.0, 21.181]], "at_a_height_of_-1.25_ang": ["Bi 0.000 0.000 0.000", "Nb -1.013 -1.371 -2.366", "Nb 1.014 1.401 -2.359", "Nb -2.952 0.072 0.094", "Nb 1.443 0.059 2.579", "Nb 2.956 -0.045 0.087", "Nb -1.451 -0.008 2.581", "Nb 0.961 -2.808 0.103", "Nb -0.956 2.825 0.120", "Nb -1.910 -2.619 0.097", "Nb 1.914 -1.352 -2.268", "Nb -1.910 1.375 -2.262", "Nb 1.908 2.649 0.100", "Nb -0.485 -2.744 2.635", "Nb 0.483 2.780 2.646", "Nb 2.366 -2.657 2.609", "Nb -2.378 2.684 2.618", "Nb 0.001 0.014 -4.608", "Nb -0.006 -4.033 -2.242", "Nb 0.004 4.059 -2.239", "Nb -3.845 -1.324 -2.271", "Nb 3.837 1.351 -2.275", "Nb -3.812 2.713 0.105", "Nb -4.282 0.016 2.618", "Nb -3.336 -2.718 2.610", "Nb 3.352 2.734 2.609", "Nb 0.476 -1.318 4.936", "Nb -0.487 1.348 4.942"], "at_the_reference": ["Bi 0.000 0.000 0.000", "Nb 0.991 1.391 -2.429", "Nb -0.991 -1.391 2.429", "Nb -0.986 2.803 -0.002", "Nb 0.993 1.394 2.430", "Nb 2.972 -0.003 -0.003", "Nb -0.993 -1.394 -2.430", "Nb 0.986 -2.803 0.002", "Nb -2.972 0.003 0.003", "Nb 1.907 2.688 -0.003", "Nb -1.907 -2.688 0.003", "Nb -1.908 1.353 2.344", "Nb -1.907 1.352 -2.346", "Nb 1.907 -1.352 2.346", "Nb 1.908 -1.353 -2.344", "Nb 3.815 -2.697 0.000", "Nb -0.004 4.051 2.354", "Nb -0.004 4.050 -2.359", "Nb 3.823 1.342 2.355", "Nb -3.823 -1.342 -2.355", "Nb 0.004 -4.050 2.359", "Nb 0.004 -4.051 -2.354", "Nb 3.823 1.344 -2.358", "Nb -3.823 -1.344 2.358", "Nb 0.003 0.000 -4.694", "Nb -0.003 0.000 4.694"]}, "run_times": ["r²SCAN relaxation of the perfect crystal, in the DFT code (1 atoms): 10 s on 8 vCPUs (AMD EPYC).", "r²SCAN single points of the perfect crystal, in the DFT code (9 atoms): 92 s on 8 vCPUs (AMD EPYC).", "r²SCAN relaxations and single points along a slip, in the DFT code (9 atoms): 544 s on 16 vCPUs (AMD EPYC).", "a search of a guest's sites and forms on the learned potential PET-MAD (108 atoms): 29 s on 16 vCPUs (Intel Xeon).", "r²SCAN runs of the wide cell without a guest, in the DFT code, 2 runs (108 atoms): 301 to 439 s each on 16 vCPUs (AMD EPYC).", "r²SCAN relaxation and single point of a guest at one site, in the DFT code, 5 runs (108 atoms): 1,140 to 3,011 s each on 16 vCPUs (AMD EPYC, Intel Xeon, Intel Xeon 6975P-C).", "PBEsol search for the perfect crystal's volume, in the DFT code (1 atoms): 4 s on 8 vCPUs (AMD EPYC).", "PBEsol single points on r²SCAN's structures, in the DFT code, 3 runs (108 atoms): 362 to 758 s each on 16 vCPUs (AMD EPYC, Intel Xeon, Intel Xeon 6975P-C).", "RPBE search for the perfect crystal's volume, in the DFT code (1 atoms): 4 s on 8 vCPUs (AMD EPYC).", "RPBE single points on r²SCAN's structures, in the DFT code, 3 runs (108 atoms): 460 to 781 s each on 16 vCPUs (AMD EPYC, AMD EPYC 9755)."]}